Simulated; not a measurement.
{"property": "binding of a point defect to a dislocation", "host": "Zr", "host_structure": "hcp", "dislocation": "prismatic ⟨a⟩ edge dislocation", "burgers_vector": "1/3⟨11-20⟩, 3.18 Å long", "line": "[0001]", "glide_plane": "{1-100}", "defect": "interstitial Zr", "series": ["Interstitials at the prismatic ⟨a⟩ edge dislocation in Zr, by defect", "Interstitial Zr at the dislocations of Zr, by dislocation", "Interstitial Zr at the prismatic ⟨a⟩ edge dislocation in hcp elements, by host"], "definition": "The defect's energy in the perfect crystal less that at its best place found at the core, each over the same cell without it, so that a positive value means attraction. The defect is defined by the atoms added and removed, and may take any shape.", "cell": "A periodic cell of 648 atoms, 10.2 Å long along the line, has two straight dislocations of opposite sign. Each lies 25 Å from the nearest other, and the cell was strained to cancel its mean normal stresses across the line, which leaves shear stresses of up to 0.1 GPa. Like dislocations repeat every 43 Å on a glide plane, which makes a split or spread core narrower than a lone one. One dislocation takes the defect.", "method": "Plane-wave PAW DFT in our DFT code, at 0 K, with no vibrations or spin–orbit coupling. Every run has a cutoff of 330 eV (the middle of its fade, and below the program's default for many elements) and Gaussian smearing of 0.25 eV. PBEsol relaxed the structures, at its own lattice. The values in r²SCAN and RPBE are single points on those, scaled to each one's own volume. Each supercell's energy follows our DFT code's search for lower electronic states, magnetic ones included. The reference is a perfect supercell of 256 atoms with the same length along the line. Forces are under 0.02 eV/Å, with the atoms over 13 Å across the line from the defect held, on a 1×1×2 k-mesh that is shifted by a quarter step. Half-shifted meshes of 2×2×6 and 3×3×6 in the two cells, run from the same moments with no new search, change PBEsol's binding by +0.00 eV, which is added to each method's value. They also decide between places within 0.08 eV.", "search": "At the core the learned potential PET-MAD made 80 relaxations, from unlike hollows and other places and from random leaps. DFT relaxed 4 structures: the lowest of those. The perfect crystal was searched likewise, with 3 in DFT.", "known_errors": "This kind of calculation narrowly missed its check against measurements. r²SCAN gave 9 of 13 bindings within a factor of 1.5 (median error 18%), while H in Al, N in Fe, O in Ta and Ag in Al were 36 to 70% too weak. Differences between like cases had 13 of 16 signs right, but a median error of 53%, where 50% was allowed. That covers only the hosts Al, Fe, Ni, Cu, Ag, Ta and W. In a test with embedded-atom potentials, this cell bound a vacancy 27% more strongly in Mg and 57% more strongly in Zr than a cell over twice as wide. In 5 DFT repeats, a line at least half as long again changed the binding by 0.015 eV (3%) on average. In 11 random cases, a search twice as wide and from another seed changed none by over 0.03 eV (3%). On nine bindings in Al, Cu, Mo and W, eight of them in smaller cells, r²SCAN in VASP differed by 0.012 eV (2%) on average, and by at most 0.035 eV (9%). On 27 in Al, Nb and Ta it differed by 0.029 eV (4%) on average, and most for Fe, whose moments differed too: by 0.12 eV (14%) in Ta, and by 0.23 eV in Nb, where our DFT code found no binding. In 58 tests of r²SCAN, PBEsol and RPBE on small cells, these settings gave forces within 0.5% of those at 600 eV with the default cores.", "doubts": ["Some of these results are doubtful; see the notes after them."], "binding_energy_eV": {"PBEsol": 1.81, "r²SCAN": 1.86, "RPBE": 1.93}, "agreement": "All find attraction. They span 0.12 eV, or 6% of their mean size.", "structures_in_PBEsol": {"about": "Of the main states. Atoms are given in Å from the middle of the defect, with z along the line, and at the core y normal to {1-100}. The crystal's nearest neighbours are 3.17 Å apart. An interstitial's clean site is the six nearest atoms of the clean cell.", "clean_core": {"atoms_unlike_the_crystal's_by_common_neighbour_analysis_in_5.12_ang_of_line": {"other": 16}}, "at_the_core": {"ang_from_the_core's_middle": 2.7, "side": "away from the extra half-plane (stretched)", "clean_site's_Voronoi_volume_percent_over_the_crystal's": 3.8, "nearest_atoms": "9 Zr at 1.01–3.48 Å from the defect's middle", "host_atoms_that_moved_over_0.3_bonds": 2, "moment_added_to_the_cell_muB": 0.0, "atoms": ["Zr 1.01 0.02 0.00", "Zr -1.84 0.00 -0.01", "Zr -0.42 -2.79 0.00", "Zr 1.17 2.76 0.00", "Zr -0.47 1.59 2.52", "Zr -0.47 1.59 -2.52", "Zr 1.20 -1.30 2.60", "Zr 1.21 -1.30 -2.60", "Zr -2.13 2.75 0.00", "Zr -2.14 -1.29 2.60", "Zr -2.13 -1.30 -2.61", "Zr 2.50 -2.86 0.00", "Zr 3.84 -0.16 -0.01", "Zr 2.79 1.60 2.51", "Zr 2.79 1.60 -2.52", "Zr -3.33 -2.88 0.00", "Zr -4.67 -0.19 0.00"]}, "in_the_perfect_crystal": {"nearest_atoms": "a central Zr with 9 Zr at 2.49–3.17 Å", "host_atoms_that_moved_over_0.3_bonds": 0, "moment_added_to_the_cell_muB": 0.0, "atoms": ["Zr 0.00 0.00 0.00", "Zr 0.00 2.49 0.02", "Zr -2.16 -1.25 0.04", "Zr 2.16 -1.25 0.04", "Zr 1.58 0.91 -2.56", "Zr -1.58 0.91 -2.57", "Zr 0.00 -1.83 -2.57", "Zr -1.58 0.91 2.58", "Zr 0.00 -1.83 2.58", "Zr 1.58 0.91 2.59", "Zr -3.13 1.80 0.01", "Zr 3.13 1.80 0.01", "Zr 0.00 -3.62 0.01", "Zr -3.28 -1.89 -2.63", "Zr 3.28 -1.90 -2.63", "Zr 0.00 3.79 -2.63", "Zr 0.00 3.80 2.67", "Zr 3.30 -1.91 2.67", "Zr -3.29 -1.91 2.68"]}}, "notes_on_the_results": {"doubts": ["A self-interstitial's strain reaches much farther than those of the solutes on which the cells were tested. A dislocation with an edge component can absorb it as a step of climb, so the value is for one in each cell's length of line."]}, "run_times": ["PBEsol relaxation of the host alone in the dipole's cell, with a search for lower electronic states, in our DFT code (648 atoms): 279 s on one H100.", "a search of a defect's sites and shapes, with the learned potential PET-MAD, 2 runs (256 to 648 atoms): 179 to 201 s each on 16 vCPUs (Intel Xeon).", "PBEsol relaxation of the defect in the dipole's cell, with a search for lower electronic states, in our DFT code, 4 runs (649 atoms): 220 to 225 s each on one H100.", "PBEsol single point of the host alone in the dipole's cell, on a finer mesh, in our DFT code (648 atoms): 116 s on one H100.", "PBEsol single point of the defect in the dipole's cell, on a finer mesh, in our DFT code (649 atoms): 121 s on one H100.", "r²SCAN single point of the defect in the dipole's cell, with a search for lower electronic states, in our DFT code (649 atoms): 442 s on one H100.", "r²SCAN single point of the host alone in the dipole's cell, with a search for lower electronic states, in our DFT code (648 atoms): 447 s on one H100.", "RPBE single point of the defect in the dipole's cell, with a search for lower electronic states, in our DFT code (649 atoms): 207 s on one H100.", "RPBE single point of the host alone in the dipole's cell, with a search for lower electronic states, in our DFT code (648 atoms): 210 s on one H100.", "PBEsol relaxation of the host alone in the perfect supercell, with a search for lower electronic states, in our DFT code (256 atoms): 39 s on one H100.", "PBEsol relaxation of the defect in the perfect supercell, with a search for lower electronic states, in our DFT code, 3 runs (257 atoms): 44 to 46 s each on one H100.", "PBEsol single point of the host alone in the perfect supercell, on a finer mesh, in our DFT code (256 atoms): 26 s on one H100.", "PBEsol single point of the defect in the perfect supercell, on a finer mesh, in our DFT code, 2 runs (257 atoms): 29 to 30 s each on one H100.", "r²SCAN single point of the defect in the perfect supercell, with a search for lower electronic states, in our DFT code (257 atoms): 73 s on one H100.", "r²SCAN single point of the host alone in the perfect supercell, with a search for lower electronic states, in our DFT code (256 atoms): 64 s on one H100.", "RPBE single point of the defect in the perfect supercell, with a search for lower electronic states, in our DFT code (257 atoms): 40 s on one H100.", "RPBE single point of the host alone in the perfect supercell, with a search for lower electronic states, in our DFT code (256 atoms): 40 s on one H100."]}